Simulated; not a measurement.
{"formula": "K3NaIr2O9", "space_group": "P6_3/mmc", "property": "magnetic ground state among collinear orders", "method": {"name": "r²SCAN", "program": "The DFT code, and the DFT code for spin–orbit coupling, in r²SCAN's locally collinear form", "known_error": "On oxides and halides that come out as metals without a U in our tests, it told rightly whether a magnet has a net moment or is an antiferromagnet in 25 of 44, and gave moments to 32 of 38 that have no magnetic order. Its competing phases and elements may have used any of our builds. Put on one zero, their energies agreed within 0.13 meV per atom in nine of ten, but about one magnetic run in fifty ended in another state."}, "notes": ["The moments are spins alone, and a site's is that within a sphere whose radius is about 0.4 of its atom's shortest bond. That holds only a third to three quarters of a 4d or 5d ion's spin.", "A label such as O2 counts that element's sites, in the structure's order.", "The values with spin–orbit coupling rest on a further run, with no atom moved and the spins started along c. All the others leave it out.", "Without a U, r²SCAN can turn an insulating oxide or halide with moments into a metal.", "The magnetic orders were compared without spin–orbit coupling, which is strong on Ir, and can change which is lowest.", "r²SCAN can give a metal moments that are too large, or that the real one lacks, and can choose the wrong order."], "caution": "Some of these results are doubtful; see the notes after them.", "values": {"magnetic_order": "antiferromagnetic", "kind_of_order_is_decided_in_this_method": true, "net_moment_μB_per_formula_unit": 0.0, "site_moments_μB": {"Ir": [0.59, -0.59], "O2": [0.26, -0.26]}, "with_spin_orbit": {"sizes_of_spin_moments_μB": {"Ir": 0.57, "O": {"from": 0.02, "to": 0.25}}}, "without_it_on_the_same_k_points": {"sizes_of_spin_moments_μB": {"Ir": 0.6, "O": {"from": 0.02, "to": 0.26}}}, "list_of_orders": [{"order": "the ground state's order (spins opposed in none of the Ir–Ir pairs at 2.83 Å and all at 5.56 Å)", "energy_meV_per_magnetic_atom": -14.6}, {"order": "spins opposed in none of the Ir–Ir pairs at 2.83 Å and 1/3 at 5.56 Å", "energy_meV_per_magnetic_atom": -2.3}, {"order": "parallel spins", "energy_meV_per_magnetic_atom": 0}, {"order": "spins opposed in none of the Ir–Ir pairs at 2.83 Å and 2/3 at 5.56 Å", "energy_meV_per_magnetic_atom": 6.3}, {"order": "spins opposed in all of the Ir–Ir pairs at 2.83 Å and 1/3 at 5.56 Å", "energy_meV_per_magnetic_atom": 64}]}, "structure": {"cell": {"a": 5.96, "c": 14.389}, "sites": [["K", "2b", 0, 0, 0.25], ["K", "4f", "1/3", "2/3", 0.1016], ["Na", "2a", 0, 0, 0], ["Ir", "4f", "1/3", "2/3", 0.6517], ["O", "6h", 0.5286, 0.0572, 0.25], ["O", "12k", 0.1805, 0.361, 0.5905]], "relaxed_in": "r²SCAN", "starting_structure": "a guess, made by putting other elements into another crystal's structure, and relaxing or resizing it with learned potentials"}, "ground_state": {"method": "r²SCAN", "program": "The DFT code, and the DFT code for spin–orbit coupling, in r²SCAN's locally collinear form", "energy_above_hull_meV_per_atom": 0}, "notes_on_the_results": {"notes": ["By their coarse meshes of k-points, the list's energies can be several meV off.", "Spins are parallel out to 2.83 Å, and opposed in all of the Ir–Ir pairs at 5.56 Å and in none at 5.96 Å. The spins form alternating (100) layers, 1.7 to 3.4 Å apart.", "This is the lowest state found from 14 collinear starts. The list's distances and energies, per Ir, are from rougher runs with fewer k-points, on the structure relaxed from parallel spins. With the full k-points, and relaxed only where that promised a gain, this state lies 16.1 meV per Ir below parallel spins. Relaxing this order promised next to no gain, so its structure is the one to which the parallel start relaxed. The list leaves out further states, from +37 up.", "The Ir ions lie on a symmetry axis and, by a rough count from the net moment, may have their d level partly filled. Uniform strains that split it led to no clearly lower state, but no run started from a Jahn–Teller distortion that alternates from ion to ion. So r²SCAN could have missed a gap that needs such a distortion, or an order of the orbitals or charges.", "With spin–orbit coupling, Ir's spin density can point many ways within each atom, and r²SCAN has no unique form for that. The run with it takes the locally collinear form, which follows the spin's direction at each point. The gap and Ir's spin can depend strongly on that choice, and on the code. The projected form, which is the DFT code's default and takes only the spin along one axis, tends to give narrower gaps, and the multicollinear form wider ones. None is known to be the most accurate.", "The integral of the spin density's size, whatever its direction, is 3.79 μB per formula unit with the coupling and 3.96 without it."]}}